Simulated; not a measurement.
{"material": "amorphous Si₅₈Al₄₂ oxide", "family": "silicate, aluminate and oxynitride glasses", "design": {"Al": 42, "Mg": 0, "Sr": 0, "La": 0, "Y": 0, "Sc": 0, "Ta": 0, "Ti": 0, "nitrogen": 0}, "nominal_atomic_percent": {"Si": 20.79, "Al": 15.05, "O": 64.16}, "method": "One small cell of this glass, which a learned potential quenched from the melt. r²SCAN in the DFT code relaxed the atoms without spin, in a cell whose volume the potential had set, and HSE06 was run on the result. A gap lies between a cell's highest filled and lowest empty levels at Γ, so tail and defect states count. The formation energy is from the elements' crystals and O₂ and N₂ molecules, with no correction. The quench is many orders of magnitude faster than any real melt's, and the glass has no hydrogen or pores, so a deposited film may be denser or lighter. This composition may crystallise or unmix when it is really melted.", "check_against_measurements": "None of these values has been checked against measurements.", "atoms_in_the_cell": {"Al": 12, "O": 52, "Si": 17}, "shows_crystalline_order": false, "formation_energy_ev_per_atom": -2.965, "r2scan_gap_ev": 4.9, "hse06_gap_ev": 6.016, "relaxation": {"converged": true, "steps": 6, "energy_change_ev": -0.114, "largest_force_left_ev_per_angstrom": 0.057}, "structure_from_the_learned_potential": {"cubic_cell_side_angstrom": 10.416, "positions_angstrom": {"Al": [[7.879, 4.026, 9.417], [10.09, 7.565, 3.635], [9.458, 0.922, 6.64], [1.054, 3.108, 8.429], [3.329, 8.125, 1.251], [1.512, 5.422, 2.25], [0.366, 10.093, 1.747], [5.251, 5.759, 5.873], [5.425, 8.488, 6.312], [5.2, 8.926, 3.153], [9.772, 1.18, 9.408], [2.398, 6.855, 5.16]], "O": [[1.585, 3.782, 1.783], [8.227, 2.092, 10.097], [5.764, 1.415, 1.015], [6.876, 8.915, 2.987], [1.219, 8.178, 4.445], [2.668, 5.747, 3.681], [4.444, 1.318, 3.34], [1.399, 6.141, 6.318], [10.264, 7.528, 9.872], [2.391, 6.367, 1.001], [5.249, 5.228, 4.214], [10.362, 10.296, 5.592], [1.614, 8.856, 1.224], [9.224, 6.375, 6.998], [4.764, 2.481, 8.418], [3.087, 1.675, 1.031], [8.716, 7.255, 4.604], [10.404, 1.811, 7.866], [4.472, 5.103, 1.707], [2.397, 0.133, 4.505], [3.719, 4.768, 9.554], [4.844, 9.576, 4.784], [0.117, 6.254, 2.678], [4.181, 1.454, 6.011], [2.154, 8.672, 9.166], [8.849, 0.048, 8.129], [8.197, 3.636, 7.79], [2.441, 2.906, 7.442], [7.877, 8.068, 8.86], [4.43, 8.691, 7.727], [3.061, 0.488, 8.221], [2.077, 9.046, 6.63], [4.415, 7.311, 0.113], [6.642, 10.39, 9.42], [4.244, 9.731, 1.799], [10.129, 4.124, 6.012], [8.501, 5.565, 9.934], [8.498, 2.073, 5.749], [5.053, 4.808, 7.263], [9.615, 9.072, 2.644], [8.039, 0.06, 1.217], [6.567, 6.974, 6.115], [8.12, 7.758, 0.976], [4.25, 7.482, 2.819], [4.077, 7.112, 5.651], [6.788, 9.479, 6.851], [7.719, 4.809, 5.482], [0.022, 10.124, 10.325], [0.818, 2.332, 10.092], [0.495, 4.739, 8.402], [0.738, 1.277, 2.086], [6.203, 4.166, 9.678]], "Si": [[1.568, 2.321, 1.174], [3.841, 5.814, 0.349], [4.364, 0.999, 1.73], [7.475, 9.538, 8.28], [4.258, 5.823, 3.14], [8.067, 9.017, 1.953], [3.95, 0.578, 4.7], [1.342, 9.607, 5.32], [4.963, 4.086, 8.683], [8.655, 7.148, 9.964], [3.617, 1.841, 7.504], [8.578, 3.6, 6.241], [3.009, 9.321, 7.944], [7.096, 0.951, 0.206], [8.101, 6.399, 5.796], [0.162, 5.391, 6.976], [0.883, 8.7, 10.111]]}}, "structure_relaxed_by_dft": {"cubic_cell_side_angstrom": 10.416, "positions_angstrom": {"Al": [[7.848, 4.064, 9.41], [10.103, 7.57, 3.647], [9.443, 0.942, 6.611], [1.063, 3.113, 8.397], [3.34, 8.117, 1.233], [1.499, 5.447, 2.218], [0.35, 10.127, 1.738], [5.303, 5.706, 5.835], [5.404, 8.44, 6.336], [5.201, 8.907, 3.155], [9.764, 1.185, 9.374], [2.418, 6.819, 5.146]], "O": [[1.601, 3.805, 1.746], [8.229, 2.076, 10.097], [5.769, 1.418, 1.032], [6.879, 8.927, 3.007], [1.243, 8.186, 4.447], [2.675, 5.734, 3.648], [4.449, 1.311, 3.356], [1.368, 6.132, 6.271], [10.252, 7.532, 9.914], [2.399, 6.397, 0.977], [5.253, 5.197, 4.172], [10.363, 10.294, 5.579], [1.621, 8.889, 1.226], [9.218, 6.365, 7.01], [4.778, 2.472, 8.449], [3.097, 1.687, 1.041], [8.736, 7.257, 4.617], [10.4, 1.819, 7.843], [4.459, 5.103, 1.658], [2.399, 0.146, 4.516], [3.71, 4.794, 9.509], [4.832, 9.546, 4.784], [0.122, 6.294, 2.658], [4.2, 1.39, 6.057], [2.135, 8.655, 9.172], [8.828, 0.057, 8.107], [8.191, 3.645, 7.806], [2.457, 2.883, 7.43], [7.882, 8.078, 8.882], [4.416, 8.653, 7.756], [3.08, 0.473, 8.277], [2.087, 9.071, 6.646], [4.429, 7.325, 0.084], [6.647, 10.381, 9.449], [4.255, 9.73, 1.796], [10.097, 4.126, 6.02], [8.491, 5.581, 9.955], [8.461, 2.08, 5.743], [5.094, 4.772, 7.237], [9.618, 9.09, 2.653], [8.044, 0.069, 1.241], [6.569, 6.981, 6.098], [8.101, 7.766, 1.001], [4.267, 7.466, 2.794], [4.095, 7.08, 5.646], [6.748, 9.469, 6.883], [7.68, 4.82, 5.515], [0.021, 10.133, 10.321], [0.831, 2.327, 10.077], [0.532, 4.75, 8.397], [0.74, 1.302, 2.095], [6.18, 4.2, 9.702]], "Si": [[1.568, 2.337, 1.162], [3.84, 5.834, 0.308], [4.368, 1.002, 1.745], [7.464, 9.539, 8.293], [4.263, 5.793, 3.106], [8.065, 9.032, 1.97], [3.962, 0.563, 4.719], [1.348, 9.612, 5.33], [4.965, 4.085, 8.675], [8.64, 7.154, 9.994], [3.626, 1.818, 7.537], [8.553, 3.604, 6.248], [3.011, 9.308, 7.963], [7.102, 0.954, 0.222], [8.107, 6.4, 5.803], [0.149, 5.385, 6.969], [0.872, 8.702, 10.124]]}}, "run_times": ["a learned potential's quench at 7 K/ps in LAMMPS, 4 melts to a run, 4 runs (399 atoms): 2,667 to 3,971 s each on 4 vCPUs (AMD EPYC).", "a learned potential's quench of 6 small cells in LAMMPS (81 atoms): 175 s on 4 vCPUs (AMD EPYC).", "r²SCAN relaxation, 6 runs (78 to 81 atoms): 19 to 34 s each on 16 vCPUs (AMD EPYC, Intel Xeon).", "r²SCAN single point, 6 runs (78 to 81 atoms): 5 to 8 s each on 16 vCPUs (AMD EPYC, Intel Xeon).", "HSE06 single point, 6 runs (78 to 81 atoms): 11 to 25 s each on 16 vCPUs (AMD EPYC, Intel Xeon)."]}